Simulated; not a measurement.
{"solid": "B6O", "about": "A crystal that was tested as a rival to conductors in their atomic layer deposition. It may be unstable, or no solid at these temperatures. It was relaxed from a database's structure, with no shaking. No other forms were searched, so this needn't be the lowest or the usual one.", "method": "Plane-wave PAW DFT, with no Hubbard U or spin–orbit coupling. rev-vdW-DF2 made the structures, and the other functionals are single points on those. Each energy had a search for lower electronic states, and is extrapolated to no smearing. optB88-vdW is close kin to rev-vdW-DF2, so their agreement shows little, and RPBE has no dispersion, which leaves layered and molecular crystals strained or unbound. Every functional's thermal terms come from rev-vdW-DF2's harmonic phonons (by phonopy), at a fixed volume, with no electronic, magnetic or configurational entropy. Melting, sublimation and other changes of phase are ignored.", "lab_check": "This sort of solid hasn't been checked against measurements here.", "formation_in_eV_an_atom": {"from": "α-boron and O₂ as an ideal gas at 1 bar", "static_energy": {"rev-vdW-DF2": -0.735, "r²SCAN+rVV10": -0.763, "optB88-vdW": -0.761, "RPBE": -0.655}, "agreement_on_that": "The methods agree on the sign, and range over 0.11 eV an atom, or 15% of their mean.", "enthalpy_at_298_K": {"rev-vdW-DF2": -0.723, "r²SCAN+rVV10": -0.75, "optB88-vdW": -0.748, "RPBE": -0.642}, "free_energy_at_200_°C": {"rev-vdW-DF2": -0.653, "r²SCAN+rVV10": -0.68, "optB88-vdW": -0.678, "RPBE": -0.572}, "free_energy_at_300_°C": {"rev-vdW-DF2": -0.638, "r²SCAN+rVV10": -0.665, "optB88-vdW": -0.663, "RPBE": -0.557}, "free_energy_at_400_°C": {"rev-vdW-DF2": -0.623, "r²SCAN+rVV10": -0.65, "optB88-vdW": -0.648, "RPBE": -0.542}}, "in_rev-vdW-DF2": {"space_group": "R-3m (166)", "volume_in_Å³_an_atom": 7.33, "shortest_distances_in_Å": {"B–B": 1.69, "B–O": 1.493, "O–O": 2.978}, "structure": {"cell": {"a_Å": 5.138, "b_Å": 5.138, "c_Å": 5.138, "alpha": 63.152, "beta": 63.152, "gamma": 63.152}, "fractional_positions": "B 0.7985 0.3239 0.7985; B 0.7985 0.7985 0.3239; B 0.3239 0.7985 0.7985; B 0.6761 0.2015 0.2015; B 0.2015 0.6761 0.2015; B 0.2015 0.2015 0.6761; B 0.9977 0.6665 0.9977; B 0.9977 0.9977 0.6665; B 0.6665 0.9977 0.9977; B 0.3335 0.0023 0.0023; B 0.0023 0.3335 0.0023; B 0.0023 0.0023 0.3335; O 0.3787 0.3787 0.3787; O 0.6213 0.6213 0.6213"}, "phonons": {"atoms_in_the_supercell": 84, "highest_in_cm⁻¹_with_no_LO–TO_splitting": 1151, "zero_point_energy_in_eV_an_atom": 0.136, "entropy_at_298_K_in_J/K_a_mole_of_formula_units": 36.9}}, "Kohn–Sham_gap_in_eV_on_the_k-mesh,_which_can_miss_the_band_edges_or_a_crossing": {"rev-vdW-DF2": 2.15, "r²SCAN+rVV10": 2.28, "optB88-vdW": 2.27, "RPBE": 2.05}, "run_times": ["rev-vdW-DF2 relaxation of a crystal (14 atoms): 5 s on 16 vCPUs (AMD EPYC).", "rev-vdW-DF2 single point, with a search for lower electronic states (14 atoms): 7 s on 16 vCPUs (AMD EPYC).", "r²SCAN+rVV10 single point, with a search for lower electronic states (14 atoms): 7 s on 16 vCPUs (AMD EPYC).", "optB88-vdW single point, with a search for lower electronic states (14 atoms): 8 s on 16 vCPUs (AMD EPYC).", "RPBE single point, with a search for lower electronic states (14 atoms): 5 s on 16 vCPUs (AMD EPYC).", "rev-vdW-DF2 forces for phonopy's finite displacements, in the DFT code (84 atoms): 164 s on 16 vCPUs (AMD EPYC)."]}